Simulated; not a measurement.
{"material": "Pnma LaBO₃(101) on Pnma SrCO₃(101)", "family": "junctions of semiconductors and insulators", "design": {"substrate": "SrCO3", "film": "LaBO3", "fit": 1}, "method": "One abrupt interface between two stoichiometric slabs in vacuum, at 0 K, with the film strained to the substrate. Indices are on the axes of each space group's standard setting. Each crystal was relaxed beforehand in r²SCAN+rVV10 in VASP. The learned potential PET-MAD ranked its faces and endings, and with D3 chose the arrangement, and but for magnetic metals and some other magnets set the film's thinning and inner displacements and each slab's far face, which DFT holds as they are. r²SCAN+rVV10 in our DFT code (PAW, 480 eV, dipole correction) relaxed up to 6 Å on each side of the interface, and the same atoms of each slab alone, for up to three pairs of endings. The values are those of the pair with the highest work of separation less the cost of its two cuts, which is the potential's less what the bare slabs gain in DFT. Band edges are those of the unstrained bulk crystals in HSE06, plus any spin–orbit shift from r²SCAN in VASP, lined up by the atoms' potentials in each slab's middle, and followed to the interface along any field there.", "check_against_measurements": {"summary": "The valence offsets were compared with published measurements on 103 pairs, whatever face was measured, and the conduction offsets on 40, many of them derived from measured gaps. They were 0.91 and 0.93 eV off (root mean square). Half of the valence offsets were within 0.38 eV, but 19 missed by over 1 eV, and the worst by 3.9 eV. Sorted afterwards, those with a face that is said to be made neutral by a partly filled plane, or with a warning of a field, did no better than predicting no change, and those with a gap of over 6 eV were about 1.2 eV off. The work and the dipole are unchecked. About a fifth of the library was added after this comparison: most of its magnets, ordered alloys and semimetals, every crystal of over 24 atoms, and those with Pr, Nd or a noble gas.", "properties": {"valence offset": {"bar": "missed, with a mean error in a change of 0.92 eV, against a bar of 0.35 and 1.76 for predicting no change", "least_change_taken_as_resolved": "0.95 eV"}, "conduction offset": {"bar": "missed, with a mean error in a change of 0.70 eV, against a bar of 0.35 and 1.42 for predicting no change", "least_change_taken_as_resolved": "0.95 eV"}}}, "warnings": ["Nothing tests how far the two crystals would react in time, or whether this interface could be grown. Other faces, endings or oxygen contents can give very different values."], "substrate": {"formula": "SrCO3", "space_group": "Pnma", "lattice_lengths_A": [5.914, 5.107, 8.407], "face": "(101)", "cells_in_the_ending": 1, "outer_planes_before_relaxing": "O₂, SrC at 0.3 Å, SrO₃ at 1.0 Å, C at 1.2 Å", "on_the_relaxed_bare_face": "each element's outermost atom lies at a depth of 0.0 Å for O, 0.3 Å for C and 0.5 Å for Sr", "hse06_gap_eV": 6.4, "r2scan_rvv10_gap_without_spin_orbit_coupling_eV": 5.05, "spin_orbit_coupling_included": true, "bare_ionisation_energy_eV": 6.77, "bare_electron_affinity_eV": 0.37}, "film": {"formula": "LaBO3", "space_group": "Pnma", "lattice_lengths_A": [5.806, 5.108, 8.235], "face": "(101)", "cells_in_the_ending": 1, "outer_planes_before_relaxing": "O₂, LaB at 0.4 Å, LaO₂ at 0.9 Å, BO at 1.2 Å", "on_the_relaxed_bare_face": "each element's outermost atom lies at a depth of 0.0 Å for O, 0.3 Å for B and 0.4 Å for La", "note": "The lattice lengths are the unstrained crystal's, and the bare levels the strained film's.", "hse06_gap_eV": 6.73, "r2scan_rvv10_gap_without_spin_orbit_coupling_eV": 5.33, "spin_orbit_coupling_included": true, "bare_ionisation_energy_eV": 6.72, "bare_electron_affinity_eV": -0.01}, "fit": "1 cell of LaBO₃(101) on 1 of SrCO₃(101), with [010] along [010], in 52.5 Å² and 160 atoms; the film is strained by +2.0% and +0.0% in the plane and −0.5% along its normal", "values": {"valence_offset_eV": 0.15, "conduction_offset_eV": 0.49, "work_of_separation_J_per_m2": 1.6, "shortest_distance_across_A": 2.5, "interface_dipole_eV": 0.11, "alignment": "staggered (type II), with the lower conduction edge in SrCO₃ and the higher valence edge in LaBO₃"}, "standard_errors": {}, "definitions": {"valence_offset_eV": "The film's valence edge less the substrate's.", "conduction_offset_eV": "The film's conduction edge less the substrate's.", "work_of_separation_J_per_m2": "The energy to part the interface into two relaxed slabs, with the film still strained.", "shortest_distance_across_A": "The shortest distance between an atom of the substrate and one of the film.", "interface_dipole_eV": "How far joining raises the film's levels against the substrate's, from where a common vacuum level puts them."}, "search": ["the learned potential PET-MAD, with D3's dispersion, relaxed 32 placings, and has a work of separation of 1.60 J/m² for this one", "SrCO₃ ends, before relaxing and in one cell of its face, in O₂, SrC at 0.3 Å, SrO₃ at 1.0 Å, C at 1.2 Å", "LaBO₃ ends, before relaxing and in one cell of its face, in O₂, LaB at 0.4 Å, LaO₂ at 0.9 Å, BO at 1.2 Å"], "other_endings": [], "bonding": "shortest distance across 2.50 Å (O–Sr, the film's atom first); contacts within 1.17 times their covalent radii and 0.7 Å of both atoms' shortest: O–Sr 7.6 per nm² at 2.50–2.64 Å, La–O 7.6 per nm² at 2.60–2.67 Å, B–Sr 1.9 per nm² at 2.98 Å, La–C 1.9 per nm² at 3.05 Å", "structure": {"cell_A": [[5.107, 0.0, 0.0], [0.0, 10.279, 0.0], [0.0, 0.0, 50.4]], "symbols": "O O Sr C O O O Sr C O O C Sr O O O C Sr O O O O Sr C O O O Sr C O O C Sr O O O C Sr O O O O Sr C O O O Sr C O O C Sr O O O C Sr O O O O Sr C O O O Sr C O O C Sr O O O C Sr O O O O La B O O La O B O O B O La O O B La O O O O La B O O La O B O O B O La O O B La O O O O La B O O La O B O O B O La O O B La O O O O La B O O La O B O O B O La O O B La O O", "substrate_atoms": 80, "positions_from_the_learned_potential_A": [[4.95, 10.05, 6.61], [2.7, 10.06, 6.6], [1.27, 1.91, 7.09], [3.82, 0.29, 6.93], [0.16, 4.2, 7.43], [2.38, 4.18, 7.46], [3.83, 1.42, 7.59], [1.27, 8.33, 7.74], [1.28, 4.77, 7.71], [3.83, 7.77, 8.44], [1.28, 5.93, 8.32], [3.83, 8.76, 9.25], [3.83, 5.32, 9.23], [1.28, 1.89, 9.52], [4.94, 9.29, 9.63], [2.72, 9.29, 9.63], [1.28, 3.01, 10.16], [3.83, 1.37, 10.19], [0.16, 3.55, 10.49], [2.39, 3.55, 10.5], [4.94, 6.63, 11.39], [2.72, 6.63, 11.38], [1.28, 8.81, 11.72], [3.83, 7.15, 11.77], [0.16, 0.88, 12.25], [2.4, 0.88, 12.25], [3.83, 8.24, 12.46], [1.28, 4.82, 12.53], [1.28, 1.41, 12.63], [3.83, 4.31, 13.31], [1.28, 2.43, 13.42], [3.83, 5.33, 14.1], [3.83, 1.92, 14.2], [1.28, 8.77, 14.27], [4.95, 5.86, 14.47], [2.71, 5.86, 14.47], [1.28, 9.86, 14.96], [3.83, 8.21, 15.01], [0.16, 0.12, 15.33], [2.4, 0.12, 15.33], [4.95, 3.22, 16.23], [2.71, 3.22, 16.23], [1.28, 5.4, 16.55], [3.83, 3.75, 16.6], [0.16, 7.75, 17.09], [2.4, 7.75, 17.09], [3.83, 4.84, 17.29], [1.28, 1.41, 17.36], [1.28, 8.28, 17.46], [3.83, 0.91, 18.14], [1.28, 9.3, 18.26], [3.83, 1.93, 18.94], [3.83, 8.79, 19.04], [1.28, 5.37, 19.11], [4.95, 2.46, 19.31], [2.71, 2.46, 19.31], [1.28, 6.45, 19.8], [3.83, 4.8, 19.83], [0.16, 6.98, 20.18], [2.39, 6.98, 20.18], [4.94, 10.09, 21.09], [2.72, 10.09, 21.09], [1.28, 2.01, 21.37], [3.83, 0.34, 21.46], [0.16, 4.35, 21.95], [2.39, 4.34, 21.95], [3.83, 1.42, 22.16], [1.28, 8.27, 22.15], [1.28, 4.88, 22.31], [3.83, 7.79, 22.99], [1.28, 5.9, 23.1], [3.83, 8.78, 23.8], [3.83, 5.41, 23.89], [1.28, 1.98, 23.96], [4.95, 9.3, 24.18], [2.72, 9.3, 24.18], [1.28, 3.05, 24.65], [3.83, 1.39, 24.71], [0.17, 3.59, 25.03], [2.39, 3.59, 25.04], [2.5, 0.19, 43.8], [0.05, 0.19, 43.79], [3.83, 8.33, 43.34], [1.27, 9.95, 43.47], [2.66, 6.16, 42.99], [5.0, 6.16, 42.99], [3.83, 1.87, 42.71], [1.28, 8.75, 42.74], [3.83, 5.49, 42.78], [1.28, 2.6, 42.13], [3.83, 4.23, 42.19], [1.28, 1.56, 41.25], [3.83, 8.46, 41.06], [1.27, 4.98, 41.36], [2.46, 0.97, 40.85], [0.09, 0.97, 40.85], [3.83, 7.24, 40.4], [1.28, 8.89, 40.32], [2.64, 6.69, 40.01], [5.02, 6.69, 40.01], [2.47, 3.67, 39.21], [0.08, 3.68, 39.21], [3.83, 1.52, 38.84], [1.27, 3.13, 38.78], [2.64, 9.43, 38.37], [5.02, 9.43, 38.37], [3.83, 5.45, 38.06], [1.27, 1.97, 38.06], [3.83, 8.84, 37.99], [1.28, 6.05, 37.36], [3.83, 7.77, 37.14], [1.27, 4.97, 36.51], [3.83, 1.57, 36.45], [1.27, 8.36, 36.44], [2.46, 4.38, 36.14], [0.09, 4.39, 36.14], [3.83, 0.4, 35.72], [1.27, 2.06, 35.64], [2.64, 10.13, 35.3], [5.02, 10.13, 35.3], [2.46, 7.09, 34.48], [0.08, 7.1, 34.48], [3.83, 4.89, 34.14], [1.27, 6.55, 34.06], [2.64, 2.56, 33.65], [5.02, 2.56, 33.65], [3.83, 8.87, 33.34], [1.27, 5.38, 33.34], [3.83, 1.98, 33.27], [1.28, 9.46, 32.64], [3.83, 0.9, 32.42], [1.27, 8.39, 31.79], [3.83, 4.98, 31.73], [1.27, 1.49, 31.72], [2.46, 7.8, 31.42], [0.09, 7.8, 31.42], [3.83, 3.8, 31.01], [1.27, 5.46, 30.91], [2.64, 3.26, 30.6], [5.01, 3.26, 30.6], [2.46, 0.23, 29.78], [0.09, 0.23, 29.78], [3.83, 8.32, 29.42], [1.28, 9.95, 29.36], [2.65, 5.98, 28.93], [5.01, 5.98, 28.93], [3.83, 1.98, 28.57], [1.28, 8.77, 28.66], [3.83, 5.38, 28.56], [1.28, 2.61, 27.88], [3.83, 4.3, 27.72], [1.27, 1.47, 27.1], [3.83, 8.4, 27.01], [1.28, 4.93, 27.02], [2.45, 0.85, 26.77], [0.09, 0.86, 26.76], [3.83, 7.21, 26.31], [1.28, 8.86, 26.26], [2.63, 6.67, 25.91], [5.03, 6.67, 25.91]], "relaxed_positions_A": [[4.95, 10.05, 6.61], [2.7, 10.06, 6.6], [1.27, 1.91, 7.09], [3.82, 0.29, 6.93], [0.16, 4.2, 7.43], [2.38, 4.18, 7.46], [3.83, 1.42, 7.59], [1.27, 8.33, 7.74], [1.28, 4.77, 7.71], [3.83, 7.77, 8.44], [1.28, 5.93, 8.32], [3.83, 8.76, 9.25], [3.83, 5.32, 9.23], [1.28, 1.89, 9.52], [4.94, 9.29, 9.63], [2.72, 9.29, 9.63], [1.28, 3.01, 10.16], [3.83, 1.37, 10.19], [0.16, 3.55, 10.49], [2.39, 3.55, 10.5], [4.94, 6.63, 11.39], [2.72, 6.63, 11.38], [1.28, 8.81, 11.72], [3.83, 7.15, 11.77], [0.16, 0.88, 12.25], [2.4, 0.88, 12.25], [3.83, 8.24, 12.46], [1.28, 4.82, 12.53], [1.28, 1.41, 12.63], [3.83, 4.31, 13.31], [1.28, 2.43, 13.42], [3.83, 5.33, 14.1], [3.83, 1.92, 14.2], [1.28, 8.77, 14.27], [4.95, 5.86, 14.47], [2.71, 5.86, 14.47], [1.28, 9.86, 14.96], [3.83, 8.21, 15.01], [0.16, 0.12, 15.33], [2.4, 0.12, 15.33], [4.95, 3.22, 16.23], [2.71, 3.22, 16.23], [1.28, 5.4, 16.55], [3.83, 3.75, 16.6], [0.16, 7.75, 17.09], [2.4, 7.75, 17.09], [3.83, 4.84, 17.29], [1.28, 1.41, 17.36], [1.28, 8.28, 17.46], [3.83, 0.91, 18.14], [1.28, 9.3, 18.26], [3.83, 1.93, 18.94], [3.83, 8.79, 19.04], [1.28, 5.37, 19.11], [4.95, 2.46, 19.31], [2.71, 2.46, 19.31], [1.28, 6.46, 19.79], [3.83, 4.8, 19.86], [0.16, 6.99, 20.17], [2.39, 6.98, 20.17], [4.94, 10.09, 21.07], [2.72, 10.09, 21.07], [1.28, 2.01, 21.39], [3.83, 0.34, 21.44], [0.16, 4.35, 21.94], [2.39, 4.34, 21.94], [3.83, 1.42, 22.14], [1.28, 8.28, 22.17], [1.28, 4.88, 22.3], [3.83, 7.8, 22.96], [1.28, 5.91, 23.07], [3.83, 8.79, 23.77], [3.83, 5.43, 23.91], [1.28, 1.99, 23.95], [4.95, 9.31, 24.15], [2.71, 9.31, 24.15], [1.28, 3.07, 24.63], [3.83, 1.39, 24.72], [0.17, 3.6, 25.01], [2.39, 3.6, 25.02], [2.5, 0.17, 43.81], [0.05, 0.17, 43.8], [3.83, 8.31, 43.35], [1.28, 9.93, 43.48], [2.66, 6.14, 43.0], [5.01, 6.14, 43.0], [3.83, 1.85, 42.72], [1.28, 8.73, 42.75], [3.83, 5.47, 42.8], [1.28, 2.58, 42.14], [3.83, 4.21, 42.2], [1.28, 1.54, 41.26], [3.83, 8.44, 41.07], [1.28, 4.96, 41.37], [2.46, 0.95, 40.86], [0.09, 0.95, 40.86], [3.83, 7.22, 40.41], [1.28, 8.87, 40.33], [2.64, 6.67, 40.02], [5.02, 6.67, 40.02], [2.47, 3.65, 39.22], [0.09, 3.66, 39.22], [3.83, 1.5, 38.85], [1.28, 3.11, 38.79], [2.64, 9.41, 38.38], [5.02, 9.41, 38.38], [3.83, 5.43, 38.07], [1.27, 1.95, 38.07], [3.83, 8.82, 38.0], [1.28, 6.03, 37.37], [3.83, 7.75, 37.15], [1.28, 4.95, 36.52], [3.83, 1.55, 36.46], [1.28, 8.34, 36.45], [2.46, 4.36, 36.15], [0.09, 4.37, 36.15], [3.83, 0.38, 35.73], [1.28, 2.04, 35.65], [2.64, 10.11, 35.31], [5.02, 10.12, 35.31], [2.47, 7.07, 34.49], [0.09, 7.08, 34.49], [3.83, 4.87, 34.15], [1.28, 6.53, 34.07], [2.64, 2.55, 33.66], [5.02, 2.54, 33.66], [3.83, 8.85, 33.36], [1.27, 5.36, 33.35], [3.83, 1.96, 33.28], [1.28, 9.44, 32.65], [3.83, 0.89, 32.43], [1.28, 8.37, 31.8], [3.83, 4.96, 31.74], [1.28, 1.47, 31.73], [2.46, 7.78, 31.43], [0.09, 7.78, 31.43], [3.83, 3.79, 31.01], [1.28, 5.44, 30.94], [2.64, 3.24, 30.59], [5.02, 3.24, 30.6], [2.46, 0.22, 29.77], [0.09, 0.22, 29.77], [3.83, 8.29, 29.44], [1.28, 9.94, 29.36], [2.65, 5.96, 28.93], [5.01, 5.96, 28.93], [3.83, 1.98, 28.59], [1.28, 8.76, 28.66], [3.83, 5.37, 28.55], [1.28, 2.61, 27.86], [3.83, 4.3, 27.7], [1.28, 1.47, 27.09], [3.83, 8.41, 27.0], [1.28, 4.93, 27.04], [2.46, 0.86, 26.75], [0.09, 0.86, 26.74], [3.83, 7.22, 26.29], [1.28, 8.86, 26.27], [2.63, 6.68, 25.9], [5.03, 6.68, 25.9]], "largest_force_eV_per_A": 0.046}, "run_times": ["structure search with the learned potential PET-MAD and D3 (160 atoms): 571 s on 16 vCPUs (AMD EPYC).", "r²SCAN+rVV10 potentials and edges of a bulk crystal in our DFT code, 2 runs (20 atoms): 7 to 9 s each on 16 vCPUs (AMD EPYC).", "HSE06 band edges of a bulk crystal in our DFT code, 2 runs (20 atoms): 9 to 14 s each on 16 vCPUs (AMD EPYC).", "r²SCAN+rVV10 relaxation of a slab in our DFT code, 3 runs (80 to 160 atoms): 38 to 287 s each on 16 vCPUs (AMD EPYC, Intel Xeon).", "r²SCAN+rVV10 single point of a slab in our DFT code, 3 runs (80 to 160 atoms): 19 to 119 s each on 16 vCPUs (AMD EPYC, Intel Xeon)."]}